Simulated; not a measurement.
{"series": "Paramagnetic pairs with La on a site of Al in α-Al₂O₃, at the charge 0", "what_changes": "its partner (a small v is a vacancy)", "about": "These values are gathered from the members' own records, and the series may have further members that aren't given here. A pair of members is compared in the methods that have both. The methods disagree on it if two put it in opposite orders, each by more than any stated margin, and it's otherwise too close to tell if one is within that margin. Signs are counted likewise. A percentage is null where the mean size is within the margin. Agreement between methods doesn't show that they're right.", "quantities": [{"quantity": "the principal hyperfine coupling of ²⁷Al, for the shell and along the axis where it's largest in HSE06, in MHz", "methods_and_checks": ["These are calculated by DFT in VASP, in HSE06, a dielectric-dependent PBE0, r²SCAN and PBEsol, all at HSE06's static structure, with no spin–orbit coupling. Even in the hybrids, a small isotropic part can be off by tens of per cent or more for that reason, as each record's tests on radicals show. Each cell has one k-point. For the same spin density a coupling goes as 1/S. Against measured couplings, HSE06's median error in size was 7% for nuclei other than transition-metal guests' own, which passed our check, and 39% for those, which missed it: d³ and d⁵ ions were too small, and the d⁷ and d⁸ ions of Co, Ni and Cu too large."], "members": [{"member": "C_Al, S = 1/2", "HSE06": 31.8, "DD-PBE0": 30.5, "r²SCAN": 33.3, "PBEsol": 38.2}, {"member": "Ca_Al, S = 1/2", "HSE06": -16.5, "DD-PBE0": -17.7, "r²SCAN": -14.4, "PBEsol": -13.5}, {"member": "Cl_O, S = 1/2", "note": "never the lowest charge", "HSE06": 574.0, "DD-PBE0": 578.0, "r²SCAN": 529.0, "PBEsol": 464.0}, {"member": "Cu_i, S = 1/2", "note": "never the lowest charge", "HSE06": 601.0, "DD-PBE0": 633.0, "r²SCAN": 538.0, "PBEsol": 469.0}, {"member": "F_O, S = 1/2", "note": "never the lowest charge", "HSE06": 744.0, "DD-PBE0": 750.0, "r²SCAN": 726.0, "PBEsol": 715.0}, {"member": "Ge_Al, S = 1/2", "note": "never the lowest charge", "HSE06": -4.65, "DD-PBE0": -4.87, "r²SCAN": -4.59, "PBEsol": -4.05}, {"member": "H_i, S = 1/2", "note": "never the lowest charge", "HSE06": -32.7, "DD-PBE0": -33.9, "r²SCAN": -32.9, "PBEsol": -20.5}, {"member": "Hf_Al, S = 1/2", "HSE06": 6.17, "DD-PBE0": 5.86, "r²SCAN": 5.96, "PBEsol": 7.89}, {"member": "Mg_Al, S = 1/2", "HSE06": -15.4, "DD-PBE0": -16.5, "r²SCAN": -13.6, "PBEsol": -12.9}, {"member": "Si_Al, S = 1/2", "note": "never the lowest charge", "HSE06": 54.5, "DD-PBE0": 52.7, "r²SCAN": 56.4, "PBEsol": 61.8}, {"member": "Zn_Al, S = 1/2", "HSE06": -15.6, "DD-PBE0": -16.5, "r²SCAN": -14.5, "PBEsol": -12.7}, {"member": "Zr_Al, S = 1/2", "note": "a small coupling of Zr is rough; the PAW file's error in its metal's a is large", "HSE06": 5.34, "DD-PBE0": 5.05, "r²SCAN": 5.2, "PBEsol": 6.67}], "agreement": {"margin": 1.0, "all methods": {"on_each_member's_sign": {"agree": 12, "disagree": 0}, "on_each_pair's_order": {"agree": 62, "disagree": 0, "too_close_to_tell": 4}}, "DD-PBE0 against HSE06": {"on_each_member's_sign": {"agree": 12, "disagree": 0}, "on_each_pair's_order": {"agree": 63, "disagree": 0, "too_close_to_tell": 3}, "mean_difference": 2.81, "mean_absolute_difference_as_percent_of_the_mean_size": 2.4, "mean_absolute_difference_in_changes_between_members_as_percent_of_their_mean_size": 2.6}, "r²SCAN against HSE06": {"on_each_member's_sign": {"agree": 12, "disagree": 0}, "on_each_pair's_order": {"agree": 62, "disagree": 0, "too_close_to_tell": 4}, "mean_difference": -9.84, "mean_absolute_difference_as_percent_of_the_mean_size": 6.4, "mean_absolute_difference_in_changes_between_members_as_percent_of_their_mean_size": 6.9}, "PBEsol against HSE06": {"on_each_member's_sign": {"agree": 12, "disagree": 0}, "on_each_pair's_order": {"agree": 62, "disagree": 0, "too_close_to_tell": 4}, "mean_difference": -19.4, "mean_absolute_difference_as_percent_of_the_mean_size": 14.7, "mean_absolute_difference_in_changes_between_members_as_percent_of_their_mean_size": 15.6}}}, {"quantity": "the principal hyperfine coupling of ¹⁷O, for the shell and along the axis where it's largest in HSE06, in MHz", "methods_and_checks": ["These are calculated by DFT in VASP, in HSE06, a dielectric-dependent PBE0, r²SCAN and PBEsol, all at HSE06's static structure, with no spin–orbit coupling. Even in the hybrids, a small isotropic part can be off by tens of per cent or more for that reason, as each record's tests on radicals show. Each cell has one k-point. For the same spin density a coupling goes as 1/S. Against measured couplings, HSE06's median error in size was 7% for nuclei other than transition-metal guests' own, which passed our check, and 39% for those, which missed it: d³ and d⁵ ions were too small, and the d⁷ and d⁸ ions of Co, Ni and Cu too large."], "members": [{"member": "C_Al, S = 1/2", "HSE06": -64.3, "DD-PBE0": -64.6, "r²SCAN": -69.6, "PBEsol": -61.4}, {"member": "Ca_Al, S = 1/2", "HSE06": -219.0, "DD-PBE0": -233.0, "r²SCAN": -218.0, "PBEsol": -160.0}, {"member": "Cl_O, S = 1/2", "note": "never the lowest charge", "HSE06": -195.0, "DD-PBE0": -196.0, "r²SCAN": -183.0, "PBEsol": -161.0}, {"member": "Cu_i, S = 1/2", "note": "never the lowest charge", "HSE06": -218.0, "DD-PBE0": -221.0, "r²SCAN": -218.0, "PBEsol": -202.0}, {"member": "F_O, S = 1/2", "note": "never the lowest charge", "HSE06": -119.0, "DD-PBE0": -120.0, "r²SCAN": -120.0, "PBEsol": -119.0}, {"member": "Ge_Al, S = 1/2", "note": "never the lowest charge", "HSE06": -188.0, "DD-PBE0": -193.0, "r²SCAN": -191.0, "PBEsol": -170.0}, {"member": "H_i, S = 1/2", "note": "never the lowest charge", "HSE06": -78.2, "DD-PBE0": -79.5, "r²SCAN": -82.8, "PBEsol": -75.5}, {"member": "Hf_Al, S = 1/2", "HSE06": -9.14, "DD-PBE0": -9.55, "r²SCAN": -13.2, "PBEsol": -6.95}, {"member": "Mg_Al, S = 1/2", "HSE06": -223.0, "DD-PBE0": -237.0, "r²SCAN": -222.0, "PBEsol": -162.0}, {"member": "Si_Al, S = 1/2", "note": "never the lowest charge", "HSE06": -146.0, "DD-PBE0": -147.0, "r²SCAN": -145.0, "PBEsol": -141.0}, {"member": "Zn_Al, S = 1/2", "HSE06": -246.0, "DD-PBE0": -263.0, "r²SCAN": -250.0, "PBEsol": -181.0}, {"member": "Zr_Al, S = 1/2", "note": "a small coupling of Zr is rough; the PAW file's error in its metal's a is large", "HSE06": -7.98, "DD-PBE0": -8.27, "r²SCAN": -11.6, "PBEsol": -6.1}], "agreement": {"margin": 1.0, "all methods": {"on_each_member's_sign": {"agree": 12, "disagree": 0}, "on_each_pair's_order": {"agree": 57, "disagree": 6, "too_close_to_tell": 3}}, "DD-PBE0 against HSE06": {"on_each_member's_sign": {"agree": 12, "disagree": 0}, "on_each_pair's_order": {"agree": 65, "disagree": 0, "too_close_to_tell": 1}, "mean_difference": -4.86, "mean_absolute_difference_as_percent_of_the_mean_size": 3.4, "mean_absolute_difference_in_changes_between_members_as_percent_of_their_mean_size": 6.5}, "r²SCAN against HSE06": {"on_each_member's_sign": {"agree": 12, "disagree": 0}, "on_each_pair's_order": {"agree": 64, "disagree": 1, "too_close_to_tell": 1}, "mean_difference": -0.882, "mean_absolute_difference_as_percent_of_the_mean_size": 2.4, "mean_absolute_difference_in_changes_between_members_as_percent_of_their_mean_size": 4.8}, "PBEsol against HSE06": {"on_each_member's_sign": {"agree": 12, "disagree": 0}, "on_each_pair's_order": {"agree": 57, "disagree": 5, "too_close_to_tell": 4}, "mean_difference": 22.3, "mean_absolute_difference_as_percent_of_the_mean_size": 15.6, "mean_absolute_difference_in_changes_between_members_as_percent_of_their_mean_size": 28.2}}}]}